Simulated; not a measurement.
{"formula": "Zr2NbRh5", "space_group": "Pbam", "property": "orbital make-up of the electronic states", "method": {"name": "r²SCAN, with Löwdin's projections of the states", "program": "our DFT code", "known_error": "In our tests on 61 crystals, our DFT code and VASP agreed within 0.05 eV on a centre and 1 point on a share nine times in ten, but another choice of orbitals often changes a share by 10 to 60% of itself, and typically moves a centre by 0.1 eV, or by 0.3 for an early metal's d and 0.7 for a metal's p."}, "notes": ["Our DFT code projects the states on free atoms' orbitals, made orthogonal by Löwdin's method, and our own script averages over energy, so counts and shares are approximate.", "A shell's centre is the mean energy of the middle 80% of its filled states, over all its element's atoms, and its marks are the means around their 10% and 90% points. Its count includes its share of the bonds, so a formally empty shell has one too.", "Energies are from the Fermi level, and states are counted down to −12 eV, or −17 for Zr 4d and Nb 4d. A shell may have gaps between its marks, so its centre is a mean and needn't be a level. Weight in a distant band can pull a mark far out, and the centre too.", "Densities of states are of both spins, and are converged to about 5%, except beside narrow peaks and in dips. Those at the Fermi level are averaged over about 0.1 eV, so beside a steep edge they take in its tail.", "The rest of the states lies in shells that aren't named, such as most elements' outer s, or in no orbital, as between the atoms. Most metals' empty p shells aren't projected on, so their neighbours' counts and shares take in part of that weight."], "structure": {"cell": {"a": 5.569, "b": 10.864, "c": 4.254}, "sites": [["Zr", "4g", 0.1597, 0.3537, 0], ["Nb", "2b", 0, 0, 0.5], ["Rh", "2d", 0, 0.5, 0.5], ["Rh", "4g", 0.1801, 0.1031, 0], ["Rh", "4h", 0.0935, 0.7611, 0.5]], "relaxed_in": "r²SCAN", "starting_structure": "a guess, made by putting other elements into another crystal's structure, and relaxing or resizing it with learned potentials"}, "values": {"filled_shells": {"Zr 4d": {"electrons_per_atom": 2.9, "centre_eV": -3.22, "lower_mark_eV": -5.0, "upper_mark_eV": -0.9}, "Nb 4d": {"electrons_per_atom": 3.9, "centre_eV": -3.47, "lower_mark_eV": -5.1, "upper_mark_eV": -1.0}, "Rh 4d": {"electrons_per_atom": 8.3, "centre_eV": -3.04, "lower_mark_eV": -4.7, "upper_mark_eV": -1.2}}, "states_at_the_fermi_level_per_eV_per_atom": 0.43, "mean_states_per_eV_per_atom_in_ranges_from_the_fermi_level": {"−1.5 to 0 eV": 0.68, "−0.3 to 0 eV": 0.38, "0 to 0.3 eV": 0.57, "0 to 1.5 eV": 0.79}, "shares_at_the_fermi_level_percent": {"Rh 4d": 48, "Nb 4d": 21, "Zr 4d": 14, "the rest": 17}, "states_at_the_fermi_level_per_eV_per_atom_of_its_element": {"Zr 4d": 0.25, "Nb 4d": 0.74, "Rh 4d": 0.33}}, "ground_state": {"method": "r²SCAN", "program": "our DFT code", "energy_above_hull_meV_per_atom": 0, "magnetic_order": "none"}, "notes_on_the_results": {"notes": ["Within 1.5 eV of the Fermi level the density of states, per eV and atom and averaged over about 0.1 eV, is highest (1.11) at the lower end of that range. Within 1.5 eV of the Fermi level it is lowest (0.36) at −0.10 eV."]}, "run_times": {"this_property": ["Our DFT code, r²SCAN single point with density of states (16 atoms, 224 k-points, 1,152-point k-mesh for the density of states): 61 s on 16 vCPUs (AMD EPYC)."]}}